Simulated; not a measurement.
{"material": "P4/mmm CoPt(001) on P4/nmm BaHfN₂(001)", "family": "metals on semiconductors and insulators", "design": {"substrate": "BaHfN2", "film": "CoPt", "fit": 1}, "method": "One abrupt interface between two stoichiometric slabs in vacuum, at 0 K, with the film strained to the substrate. Indices are on the axes of each space group's standard setting. Each crystal was relaxed beforehand in r²SCAN+rVV10 in VASP. The learned potential PET-MAD ranked its faces and endings, and with D3 chose the arrangement, and but for magnetic metals and some other magnets set the film's thinning and inner displacements and each slab's far face, which DFT holds as they are. r²SCAN+rVV10 in our DFT code (PAW, 480 eV, dipole correction) relaxed up to 6 Å on each side of the interface, and the same atoms of each slab alone, for up to three pairs of endings. The values are those of the pair with the highest work of separation less the cost of its two cuts, which is the potential's less what the bare slabs gain in DFT. Band edges are those of the unstrained bulk crystals in HSE06, plus any spin–orbit shift from r²SCAN in VASP, lined up by the atoms' potentials in each slab's middle, and followed to the interface along any field there.", "check_against_measurements": {"summary": "The barriers were compared with published measurements on 249 pairs, whatever face was measured and with a pair's two barriers related by its measured gap, and were 0.45 eV off for electrons and 0.53 for holes (root mean square), with the largest misses on wide gaps. Their differences between two substrates under one metal beat predicting none, though for electrons only narrowly without the gaps of over 5 eV, but those between two metals on one substrate didn't: they were 0.44 eV off against 0.38, though 70% of those measured at 0.2 eV or more had the right sign. The works were compared with those of 62 pairs, mostly from liquid drops on ceramics or glass and then raised by 28% (the median by which the solid metals' calculated surface energies exceed their liquids' measured surface tensions), and were 0.76 J/m² too high on average, most of all on nitrides, SiC and diamond, and their differences were worse than predicting none (1.04 against 0.54 J/m²). The dipole is unchecked. Where two metals' barriers were calculated to differ by 0.65 eV or more, the measured difference was typically a third of that, so a ranking of metals is the calculation's, and may not hold in real contacts. The 25 electron barriers that were calculated at 0.6 eV or less, with 1.5 eV or more for holes, were 0.5 eV too low on average. About a fifth of the library was added after this comparison: most of its magnets, ordered alloys and semimetals, every crystal of over 24 atoms, and those with Pr, Nd or a noble gas. Eleven electron barriers with those metals, seven of them Cr's, were then 0.77 eV off, or 0.43 without Cr on BN, which was 2.2 eV too low. Three more were stopped unfinished.", "properties": {"electron barrier": {"bar": "missed, with an error in a change of substrate of 0.63 eV, against a bar of 0.40 and 1.31 for predicting no change", "least_change_taken_as_resolved": "0.65 eV"}, "hole barrier": {"bar": "missed, with an error in a change of substrate of 0.80 eV, against a bar of 0.40 and 1.71 for predicting no change", "least_change_taken_as_resolved": "0.8 eV"}}, "failed": {"a barrier's change between two metals on one substrate": "an error of 0.44 eV, against a bar of 0.40 and 0.38 for predicting no change", "work of separation": "an error in a change of 1.04 J/m², against a bar of 0.45 and 0.54 for predicting no change"}}, "known_limit": "Against measurements of liquid metals on crystals with a gap, this method's works of separation did worse than predicting no change. They are those of ideal, clean faces, and can be many times the measured ones, above all on diamond, SiC and nitrides.", "warnings": ["Nothing tests how far the two crystals would react in time, or whether this interface could be grown. Other faces, endings or oxygen contents can give very different values."], "caution": "Some of these results are doubtful; see the notes after them.", "substrate": {"formula": "BaHfN2", "space_group": "P4/nmm", "lattice_lengths_A": [4.123, 4.123, 8.356], "face": "(001)", "cells_in_the_ending": 1, "outer_planes_before_relaxing": "BaN, Hf at 2.2 Å, N₂ at 2.9 Å", "on_the_relaxed_bare_face": "each element's outermost atom lies at a depth of 0.0 Å for Ba, 0.3 Å for N and 2.2 Å for Hf", "hse06_gap_eV": 2.14, "r2scan_rvv10_gap_without_spin_orbit_coupling_eV": 1.6, "spin_orbit_coupling_included": true, "bare_ionisation_energy_eV": 2.57, "bare_electron_affinity_eV": 0.43}, "film": {"formula": "CoPt", "space_group": "P4/mmm", "lattice_lengths_A": [2.672, 2.672, 3.711], "face": "(001)", "cells_in_the_ending": 1, "outer_planes_before_relaxing": "Pt, Co at 1.9 Å", "on_the_relaxed_bare_face": "each element's outermost atom lies at a depth of 0.0 Å for Pt and 1.8 Å for Co", "note": "The lattice lengths are the unstrained crystal's, and the bare levels the strained film's.", "bare_work_function_eV": 5.22}, "fit": "5 cells of CoPt(001) on 2 of BaHfN₂(001), with [2-10] along [110], in 34.0 Å² and 88 atoms; the film is strained by −2.4% and −2.4% in the plane and +2.6% along its normal", "values": {"electron_barrier_eV": 1.8, "hole_barrier_eV": 0.34, "work_of_separation_J_per_m2": 1.11, "shortest_distance_across_A": 3.16, "interface_dipole_eV": 2.99}, "standard_errors": {"electron_barrier_eV": 0.2, "hole_barrier_eV": 0.2, "interface_dipole_eV": 0.2}, "definitions": {"electron_barrier_eV": "The substrate's conduction edge less the Fermi level.", "hole_barrier_eV": "The Fermi level less the substrate's valence edge.", "work_of_separation_J_per_m2": "The energy to part the interface into two relaxed slabs, with the film still strained.", "shortest_distance_across_A": "The shortest distance between an atom of the substrate and one of the film.", "interface_dipole_eV": "How far joining raises the film's levels against the substrate's, from where a common vacuum level puts them.", "standard_errors": "Rough allowances for tied endings, a field in a slab, charge in r²SCAN's bands or a semimetal's gap on the k-mesh. They aren't statistical, and leave out the method's own error."}, "search": ["the learned potential PET-MAD, with D3's dispersion, relaxed 32 placings of 2 pairs of endings, and has a work of separation of 1.36 J/m² for this one", "BaHfN₂ ends, before relaxing and in one cell of its face, in BaN, Hf at 2.2 Å, N₂ at 2.9 Å", "CoPt ends, before relaxing and in one cell of its face, in Pt, Co at 1.9 Å", "the potential has no spin, and was given Ni in place of Co", "in the search, ferromagnetic CoPt kept its bulk's structure throughout"], "other_endings": ["in the same DFT with CoPt ending in Co, Pt at 1.9 Å, which ranks 0.05 J/m² behind: electron barrier 0.79 eV, hole barrier 1.35 eV, dipole +3.45 eV and work of separation 1.09 J/m², with a bare work function of 4.67 eV for CoPt and Co–N nearest across (its joined cell's furthest atom, of Co, moved 0.98 Å)"], "bonding": "shortest distance across 3.16 Å (Pt–Ba, the film's atom first); contacts within 1.17 times their covalent radii and 0.7 Å of both atoms' shortest: Pt–Ba 14.7 per nm² at 3.16–3.59 Å", "structure": {"cell_A": [[4.123, 4.123, 0.0], [-4.123, 4.123, 0.0], [0.0, 0.0, 53.76]], "symbols": "Ba N Hf N N Hf N Ba Ba N Hf N N Hf N Ba Ba N Hf N N Hf N Ba Ba N Hf N N Hf N Ba Ba N Hf N N Hf N Ba Ba N Hf N N Hf N Ba Co Pt Co Pt Co Pt Co Pt Co Pt Co Pt Co Pt Co Pt Co Pt Co Pt Co Pt Co Pt Co Pt Co Pt Co Pt Co Pt Co Pt Co Pt Co Pt Co Pt", "substrate_atoms": 48, "positions_from_the_learned_potential_A": [[0.0, 2.06, 7.19], [-2.07, 4.12, 7.54], [-2.06, 4.12, 9.51], [0.0, 8.24, 10.23], [-2.06, 6.18, 10.23], [0.0, 2.06, 10.94], [0.0, 2.06, 12.92], [-2.06, 4.12, 13.13], [0.0, 2.06, 15.67], [-2.06, 4.12, 15.88], [-2.06, 4.12, 17.86], [0.0, 0.0, 18.58], [-2.06, 6.18, 18.58], [0.0, 2.06, 19.29], [0.0, 2.06, 21.27], [-2.06, 4.12, 21.49], [0.0, 2.06, 24.02], [-2.06, 4.12, 24.24], [-2.06, 4.13, 26.23], [0.0, 0.01, 26.9], [2.06, 2.07, 26.89], [0.01, 2.07, 27.66], [0.01, 2.09, 29.58], [-2.06, 4.09, 30.2], [0.0, 6.18, 7.19], [2.05, 4.12, 7.54], [2.06, 4.12, 9.51], [0.0, 4.12, 10.23], [2.06, 6.18, 10.23], [0.0, 6.18, 10.94], [-0.0, 6.18, 12.92], [2.06, 4.12, 13.13], [-0.0, 6.18, 15.67], [2.06, 4.12, 15.88], [2.06, 4.12, 17.86], [0.0, 4.12, 18.58], [2.06, 6.18, 18.58], [-0.0, 6.18, 19.29], [-0.0, 6.18, 21.27], [2.06, 4.12, 21.49], [-0.0, 6.18, 24.02], [2.06, 4.12, 24.24], [2.06, 4.13, 26.23], [0.0, 4.13, 26.89], [-2.06, 2.07, 26.9], [0.0, 6.19, 27.66], [0.01, 6.21, 29.58], [2.06, 4.08, 30.19], [1.28, 5.7, 46.57], [2.1, 4.05, 44.66], [1.28, 5.7, 42.76], [2.1, 4.05, 40.85], [1.28, 5.7, 38.95], [2.1, 4.05, 37.04], [1.28, 5.7, 35.14], [2.1, 4.05, 33.23], [-0.37, 0.76, 46.57], [0.46, 7.35, 44.66], [-0.37, 0.76, 42.76], [0.46, 7.35, 40.85], [-0.37, 0.76, 38.95], [0.46, 7.35, 37.04], [-0.37, 0.76, 35.14], [0.46, 7.35, 33.23], [0.46, 3.23, 46.57], [1.28, 1.58, 44.66], [0.46, 3.23, 42.76], [1.28, 1.58, 40.85], [0.46, 3.23, 38.95], [1.28, 1.58, 37.04], [0.46, 3.23, 35.14], [1.28, 1.58, 33.23], [-1.19, 6.53, 46.57], [-0.37, 4.88, 44.66], [-1.19, 6.53, 42.76], [-0.37, 4.88, 40.85], [-1.19, 6.53, 38.95], [-0.37, 4.88, 37.04], [-1.19, 6.53, 35.14], [-0.37, 4.88, 33.23], [-2.02, 4.05, 46.57], [-1.19, 2.41, 44.66], [-2.02, 4.05, 42.76], [-1.19, 2.41, 40.85], [-2.02, 4.05, 38.95], [-1.19, 2.41, 37.04], [-2.02, 4.05, 35.14], [-1.19, 2.41, 33.23]], "relaxed_positions_A": [[0.0, 2.06, 7.19], [-2.07, 4.12, 7.54], [-2.06, 4.12, 9.51], [0.0, 8.24, 10.23], [-2.06, 6.18, 10.23], [0.0, 2.06, 10.94], [0.0, 2.06, 12.92], [-2.06, 4.12, 13.13], [0.0, 2.06, 15.67], [-2.06, 4.12, 15.88], [-2.06, 4.12, 17.86], [0.0, 0.0, 18.58], [-2.06, 6.18, 18.58], [0.0, 2.06, 19.29], [0.0, 2.06, 21.27], [-2.06, 4.12, 21.49], [0.0, 2.06, 24.02], [-2.06, 4.12, 24.24], [-2.06, 4.12, 26.23], [0.0, 0.0, 26.91], [2.06, 2.07, 26.91], [0.0, 2.06, 27.66], [0.0, 2.08, 29.62], [-2.06, 4.1, 30.19], [0.0, 6.18, 7.19], [2.05, 4.12, 7.54], [2.06, 4.12, 9.51], [0.0, 4.12, 10.23], [2.06, 6.18, 10.23], [0.0, 6.18, 10.94], [0.0, 6.18, 12.92], [2.06, 4.12, 13.13], [0.0, 6.18, 15.67], [2.06, 4.12, 15.88], [2.06, 4.12, 17.86], [0.0, 4.12, 18.58], [2.06, 6.18, 18.58], [0.0, 6.18, 19.29], [0.0, 6.18, 21.27], [2.06, 4.12, 21.49], [0.0, 6.18, 24.02], [2.06, 4.12, 24.24], [2.06, 4.12, 26.23], [0.0, 4.13, 26.91], [-2.06, 2.06, 26.91], [0.0, 6.19, 27.66], [0.01, 6.2, 29.62], [2.06, 4.1, 30.16], [1.28, 5.7, 46.52], [2.1, 4.05, 44.62], [1.28, 5.7, 42.71], [2.1, 4.05, 40.81], [1.28, 5.7, 38.9], [2.1, 4.05, 37.01], [1.28, 5.73, 35.09], [2.1, 4.05, 33.32], [-0.37, 0.76, 46.52], [0.45, 7.35, 44.62], [-0.37, 0.76, 42.71], [0.45, 7.35, 40.81], [-0.37, 0.76, 38.9], [0.45, 7.35, 37.01], [-0.35, 0.76, 35.09], [0.45, 7.35, 33.23], [0.45, 3.23, 46.52], [1.28, 1.58, 44.62], [0.45, 3.23, 42.71], [1.28, 1.58, 40.81], [0.45, 3.23, 38.9], [1.28, 1.58, 37.01], [0.43, 3.23, 35.09], [1.28, 1.59, 33.24], [-1.2, 6.53, 46.52], [-0.37, 4.88, 44.62], [-1.2, 6.53, 42.71], [-0.37, 4.88, 40.81], [-1.2, 6.53, 38.9], [-0.37, 4.88, 37.01], [-1.2, 6.51, 35.1], [-0.36, 4.88, 33.23], [-2.02, 4.05, 46.52], [-1.2, 2.41, 44.62], [-2.02, 4.05, 42.71], [-1.2, 2.41, 40.81], [-2.02, 4.05, 38.9], [-1.2, 2.41, 37.01], [-2.02, 4.05, 35.06], [-1.19, 2.4, 33.23]], "largest_force_eV_per_A": 0.041}, "notes_on_the_results": {"warnings": ["The Fermi level has reached r²SCAN's own valence band, whose carriers hold it back, so the barriers are less sure. The edges are read just behind the relaxed atoms."]}, "run_times": ["structure search with the learned potential PET-MAD and D3 (88 atoms): 83 s on 16 vCPUs (AMD EPYC).", "r²SCAN+rVV10 potentials and edges of a bulk crystal in our DFT code (8 atoms): 6 s on 16 vCPUs (AMD EPYC).", "HSE06 band edges of a bulk crystal in our DFT code (8 atoms): 8 s on 16 vCPUs (Intel Xeon).", "r²SCAN+rVV10 relaxation of a slab in our DFT code, 6 runs (40 to 88 atoms): 71 to 3,721 s each on 16 vCPUs (AMD EPYC, Intel Xeon).", "r²SCAN+rVV10 single point of a slab in our DFT code, 2 runs (88 atoms): 827 to 935 s each on 60 vCPUs (AMD EPYC, Intel Xeon).", "r²SCAN+rVV10 single point of a slab in our DFT code, 3 runs (40 to 48 atoms): 104 to 895 s each on 16 vCPUs (Intel Xeon)."]}